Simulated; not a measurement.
{"formula": "Ti3VIr2", "space_group": "P-3m1", "property": "magnetic ordering temperature, exchange couplings and magnons", "method": {"name": "r²SCAN linear response, with a classical Monte Carlo", "program": "The DFT code and UppASD 6.0.2"}, "notes": ["The spins are turned slightly, with all the electrons free to relax, and the energy is mapped on E = −Σ J e·e over pairs of unit vectors, so a positive J favours parallel spins.", "The Curie–Weiss temperature is much rougher than an ordering temperature, and can have the wrong sign where couplings compete.", "A coupling's neighbours are the number of such pairs that an atom of its first site has, on average.", "An element's sites are numbered as they come in the structure.", "The values leave out spin–orbit coupling.", "The remaining notes are on the crystal's structure and ground state.", "r²SCAN can give a metal moments that are too large, or that the real one lacks, and can choose the wrong order."], "caution": "Some of these results are doubtful; see the notes after them.", "structure": {"cell": {"a": 4.384, "c": 5.315}, "sites": [["Ti", "1a", 0, 0, 0], ["Ti", "2d", "1/3", "2/3", 0.3365], ["V", "1b", 0, 0, 0.5], ["Ir", "2d", "1/3", "2/3", 0.8302]], "relaxed_in": "r²SCAN", "starting_structure": "a guess, made by putting other elements into another crystal's structure, and relaxing or resizing it with learned potentials"}, "values": {"curie_temperature_K": 360, "mean_field_temperature_K": 454, "curie_weiss_temperature_K": 454, "model_keeps_the_order": true, "magnon_bandwidth_meV": 318, "mean_spins_with_what_they_induce_μB": {"V": 0.98}, "chief_couplings": [{"pair": "V–V", "distance_Å": 4.38, "neighbours": 6, "J_meV": 9.2}, {"pair": "V–V", "distance_Å": 5.31, "neighbours": 2, "J_meV": 15.1}, {"pair": "V–V", "distance_Å": 6.89, "neighbours": 12, "J_meV": 2.6}, {"pair": "V–V", "distance_Å": 7.59, "neighbours": 6, "J_meV": 0.9}, {"pair": "V–V", "distance_Å": 8.77, "neighbours": 6, "J_meV": 0.6}, {"pair": "V–V", "distance_Å": 9.27, "neighbours": 6, "J_meV": -0.41}, {"pair": "V–V", "distance_Å": 9.27, "neighbours": 6, "J_meV": 0.28}]}, "ground_state": {"method": "r²SCAN", "program": "dft", "energy_above_hull_meV_per_atom": 0, "magnetic_order": "ferromagnetic"}, "notes_on_the_results": {"notes": ["In this calculation it is a metal. The moment on Ti1 (0.23 μB) counts as induced, and not as a spin. Induced moments are by Hirshfeld's partitioning.", "All of one atom's couplings add up to: V +117 meV. The model fades them out between 12 and 24 Å, and each sum is of the faded ones, though the chief couplings are given whole.", "In the model this order is stable against every small turn, so no spiral, canting or other order lies lower.", "Moments this small change their size as they turn, which the model leaves out, so the temperatures may be wrong by a factor of two or more.", "The magnons are from linear spin-wave theory without anisotropy, and the stiffness D of ħω = Dq² is 863 meV Å², the geometric mean of three principal values that run from 780 to 1000. That is an exchange stiffness A of 3.8 pJ/m. But the long waves depend too much on distant couplings for that to be given as a value. The higher magnons would be broadened by the electrons' spin flips. The model holds these small moments at a fixed size, so its magnons may be far off.", "The response is on a k-mesh of 1,152 points, with a smearing of 0.1 eV.", "A metal's distant couplings converge slowly. In our test on 142 metals of up to 16 atoms, by the force theorem, a k-mesh 1.5 times as fine, with the couplings faded out by 36 Å, changed the mean-field temperature by a median 1%. It changed those stiffnesses and magnon speeds that we would give as values by a median 3%, and one in ten by over 14%, and it reversed the order's stability against small turns in 9 of the metals."]}, "run_times": {"this_property": ["r²SCAN single point (6 atoms, 144 k-points, spin-polarised, light settings): 8 s on 4 vCPUs (AMD EPYC).", "r²SCAN single point with exchange couplings (6 atoms, 1,152 k-points, spin-polarised): 4.0 min on 8 vCPUs (Intel Xeon).", "UppASD, classical Heisenberg Monte Carlo temperature scan with the model's ground state and spin waves (1 spin and 328 couplings per cell, supercells of some thousands of spins): 5.2 min on 2 vCPUs (Intel Xeon).", "Together these used 43 vCPU-minutes."]}}